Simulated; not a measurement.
{"formula": "Fr2SnAs2S6", "space_group": "P-3m1", "property": "effective masses", "method": {"name": "r²SCAN+rVV10 without spin–orbit coupling or phonons, as the bare bands' conductivity masses, averaged over each edge's carriers at 300 K", "program": "The DFT code and BoltzTraP2 26.3.1"}, "notes": ["A carrier's mass is the harmonic mean over directions.", "The distance to the next band is the least at one k-point, among the states within 0.1 eV of the edge.", "The remaining notes are on the crystal's structure and ground state.", "Nearly all the compounds of Fr from which the hull is built are copies of like elements' compounds, so a missing competing phase is likelier than usual."], "caution": "Some of these results are doubtful; see the notes after them.", "structure": {"cell": {"a": 6.795, "c": 7.975}, "sites": [["Fr", "2d", "1/3", "2/3", 0.3933], ["Sn", "1a", 0, 0, 0], ["As", "2d", "1/3", "2/3", 0.932], ["S", "6i", 0.1677, 0.8323, 0.7912]], "relaxed_in": "r²SCAN+rVV10", "starting_structure": "a guess, made by putting other elements into another crystal's structure, with its cell estimated from like compounds, by learned potentials and a fit to DFT's volumes"}, "values": {"electron_mass_mₑ": 0.25, "electron_masses_by_direction_mₑ": {"in the ab plane": 0.17, "along c": 6.7}, "electron_density_of_states_mass_mₑ": 0.61, "effective_density_of_conduction_states_at_300_K_per_cm3": 1.2e+19, "conduction_bottom_at": "Γ", "distance_to_the_next_conduction_band_eV": 1.49, "hole_mass_mₑ": 0.92, "hole_masses_by_direction_mₑ": {"in the ab plane": 0.62, "along c": 28}, "hole_density_of_states_mass_mₑ": 1.6, "effective_density_of_valence_states_at_300_K_per_cm3": 4.9e+19, "valence_top_at": "Γ", "distance_to_the_next_valence_band_eV": 0.29}, "ground_state": {"method": "r²SCAN+rVV10", "program": "dft", "energy_above_hull_meV_per_atom": 0, "magnetic_order": "none"}, "notes_on_the_results": {"notes": ["The gap of these bands, 0.60 eV, is well under HSE06's with spin–orbit coupling, 1.20, so a light band's mass is probably too light.", "The remaining notes are on the crystal's structure and ground state.", "At its size, the gap in r²SCAN+rVV10 is typically 20 to 40% too narrow, by our tests, and can be under half the real one."], "on_the_method": {"known_error": "These bands' gap is far from HSE06's, which our tests don't cover, and a light band's mass can then be off by a factor of two or more."}}, "run_times": {"this_property": ["r²SCAN+rVV10 single point with band energies, 6 runs (11 atoms, 100 k-points): from 9 s (bands at 27 k-points) to 53 s (bands at 320 k-points) on 16 vCPUs, summing to 2.1 min.", "r²SCAN+rVV10 single point with band energies (11 atoms, 100 k-points, bands at 1 k-point): 34 s on 4 vCPUs (Intel Xeon).", "BoltzTraP2, band interpolation and Boltzmann transport (11 atoms, 3 bands, 349 irreducible k-points): 15 s on 4 vCPUs (AMD EPYC).", "Together these used 37 vCPU-minutes."]}}